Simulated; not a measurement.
{"subject": "a clean grain boundary", "material": "NiAl (CsCl type)", "boundary": "Σ3 (55-1)/(117)[1-10] asymmetric tilt boundary", "method": "Plane-wave PAW DFT in our DFT code, at 0 K, without vibrations or spin–orbit coupling. The cell is a periodic bicrystal of 126 atoms, with two equivalent boundaries about 13 Å apart. r²SCAN relaxed its atoms (to 0.01 eV/Å, from a shaken start in place of the program's test for saddles) and its third vector, with the other two held at r²SCAN's bulk lattice. The boundary's energy is the bicrystal's excess over the perfect crystal, on the same k-points in the plane. The work of separation is the energy to part one boundary into two faces in the same repeat, so it has no plastic work and no larger reconstruction. The faces are as the cut leaves them, and may keep part of the boundary. r²SCAN relaxed the faces on a coarser mesh, and their energy is on the bicrystal's. The values in PBEsol and RPBE are single points on r²SCAN's structures, scaled evenly to each method's own bulk volume. The bicrystal's mesh has 64 k-points, a Gaussian smearing of 0.15 eV is extrapolated to none, and the smooth cutoff's middle is 480 eV in r²SCAN, 450 eV in PBEsol and 450 eV in RPBE. The search for lower electronic states was on for these energies.", "search": "Potentials only proposed the structures. 3,310 trials, many with annealing, varied the grains' slide and the boundary's number of atoms, in repeats of up to 2 coincidence cells, at the crystal's own composition. Most ran on the learned potential NEP89, and the learned potential PET-MAD ranked the best. The first two searches, which were independent, did not end on the same energy. r²SCAN relaxed 4 candidates, and this is the lowest that ended soundly, or the simplest within 0.003 J/m² plus 0.7% of it. The cut is the weakest that the potential found among 115 flat and wavy ones, with the two weakest compared in r²SCAN.", "lab_check": "Our energies of conducting compounds' boundaries have no lab check, as we found no usable measurement.", "our_tests": "These are of samples from all our crystals. Of 62 boundaries searched again, about three times as long and from other seeds, 4 fell by 3 to 5% in energy and no other by over 1%. In 30, grains 1.7 times as thick changed the energy by 1.3% on average (at most 6.5%), and the excess volume by 0.03 Å (10% of its mean). Relaxing 13 again, with no symmetry and the program's own tolerances and test for saddles, left 12 within 0.5%, while one grain of the other transformed. On six, VASP's r²SCAN was within 3% of our DFT code's in the work of separation, and in the energy within 4%, or 0.003 J/m² for a twin of 0.02.", "doubts": ["Its work of separation is an upper bound, as a larger repeat or a further search may find a weaker cut.", "Some of these results are doubtful; see the notes after them."], "geometry": {"disorientation_deg": 60.0, "lower_grain's_directions": {"x": "[1-10]", "y": "[-1 -1 -10]"}, "r²SCAN_lattice_constants_A": [2.864, 2.864, 2.864], "in_series": ["the misorientation of the (111) twin, on other planes through [1-10], at 43.3° (the plane's inclination to (111))"]}, "boundary_energy_J_m2": {"r²SCAN": 0.751, "PBEsol": 0.682, "RPBE": 0.617}, "work_of_separation_J_m2": {"r²SCAN": 3.71, "PBEsol": 3.82, "RPBE": 2.99}, "agreement": "The methods agree on the sign of the boundary's energy, and span 18% of r²SCAN's value. The methods agree on the sign of the work of separation, and span 22% of r²SCAN's value.", "r²SCAN_form": {"about": "A bond joins unlike atoms within 3.1 Å, so any between like atoms go uncounted. An atom is disturbed if its nearest shells, of twelve or more atoms, lie, as a root mean square, over a tenth of the shortest bond from their places in either grain. A hole's radius is the distance from its middle to the nearest nucleus. Counts are for one boundary.", "excess_volume_A3_per_A2": 0.28, "repeat_in_coincidence_cells": 1, "repeat's_area_A2": 58.6, "the_boundary's_plane_is": "no mirror or glide plane", "disturbed_atoms_per_nm2": 42.7, "net_bonds_missing_per_nm2": 13.7, "bonds_cut_in_separation_per_nm2": 32.4, "shortest_distances_A": {"bicrystal": {"Al–Al": 2.59, "Al–Ni": 2.33, "Ni–Ni": 2.4}, "bulk": {"Al–Al": 2.86, "Al–Ni": 2.48, "Ni–Ni": 2.86}}, "roomiest_hole's_radius_A": {"bicrystal": 2.03, "bulk": 1.6}}, "r²SCAN_sites": {"about": "The 12 most disturbed of the boundary's unlike sites, and then the bulk's.", "columns": ["element", "height_over_the_boundary_A", "in_each_repeat", "bonds", "shortest_bond_A", "mean_bond_A", "voronoi_volume_A3"], "rows": [["Al", 0.0, 1, 8, 2.61, 2.63, 14.4], ["Ni", 0.71, 1, 8, 2.44, 2.52, 12.0], ["Ni", -0.5, 1, 8, 2.43, 2.52, 12.0], ["Ni", -0.07, 1, 7, 2.38, 2.49, 12.0], ["Ni", 1.67, 1, 7, 2.36, 2.47, 11.7], ["Ni", 0.51, 1, 7, 2.33, 2.55, 11.6], ["Ni", -0.68, 1, 7, 2.35, 2.57, 11.8], ["Al", -1.11, 1, 9, 2.48, 2.57, 12.9], ["Al", -1.08, 1, 7, 2.38, 2.51, 12.8], ["Al", 0.11, 1, 7, 2.38, 2.51, 13.0], ["Al", -2.31, 1, 9, 2.49, 2.56, 12.7], ["Ni", -1.28, 1, 7, 2.39, 2.47, 11.7], ["Ni", "bulk", null, 8, 2.48, 2.48, 11.7], ["Al", "bulk", null, 8, 2.48, 2.48, 11.7]]}, "r²SCAN_other_forms": [{"repeat_in_coincidence_cells": 2, "boundary_energy_J_m2": 0.847, "excess_volume_A3_per_A2": 0.28}, {"repeat_in_coincidence_cells": 1, "boundary_energy_J_m2": 0.965, "excess_volume_A3_per_A2": 0.32}], "r²SCAN_structure": {"about": "The relaxed bicrystal, in Cartesian Å. One boundary lies at z = 12.91, and the other at about -1.", "cell": [[4.05, 0.0, 0.0], [-2.025, 14.461, 0.0], [0.0, 4.453, 25.83]], "atoms": ["Ni 0.00 13.79 0.09", "Al 2.02 2.27 0.49", "Al 2.02 5.12 0.52", "Ni 0.00 3.63 0.69", "Ni 0.00 6.46 1.04", "Al 2.02 7.90 1.16", "Ni 0.00 9.46 1.35", "Al 2.02 10.84 1.50", "Al 2.02 13.63 1.72", "Ni 0.00 12.15 1.88", "Ni 2.02 0.52 2.24", "Al 0.00 1.93 2.37", "Ni 2.02 3.44 2.57", "Al 0.00 4.82 2.78", "Ni 2.02 6.22 2.93", "Al 0.00 7.67 3.14", "Ni 2.02 9.10 3.33", "Al 0.00 10.48 3.59", "Ni 2.02 11.94 3.72", "Al 0.00 13.32 3.98", "Ni 2.02 14.71 4.13", "Al 2.02 1.70 4.36", "Ni 0.00 3.13 4.55", "Al 2.02 4.54 4.77", "Ni 0.00 5.98 4.97", "Al 2.02 7.38 5.14", "Ni 0.00 8.78 5.37", "Al 2.02 10.21 5.56", "Ni 0.00 11.63 5.76", "Al 2.02 13.04 5.98", "Ni 0.00 14.46 6.16", "Al 0.00 1.42 6.35", "Ni 2.02 2.83 6.57", "Al 0.00 4.25 6.77", "Ni 2.02 5.68 6.96", "Al 0.00 7.08 7.19", "Ni 2.02 8.48 7.36", "Al 0.00 9.92 7.55", "Ni 2.02 11.33 7.78", "Al 0.00 12.76 7.97", "Ni 2.02 14.22 8.20", "Al 0.00 15.60 8.34", "Ni 0.00 2.52 8.61", "Al 2.02 3.98 8.73", "Ni 0.00 5.36 9.00", "Al 2.02 6.79 9.19", "Ni 0.00 8.24 9.39", "Al 2.02 9.64 9.54", "Ni 0.00 11.02 9.76", "Al 2.02 12.53 9.96", "Ni 0.00 13.94 10.09", "Ni 2.02 2.31 10.44", "Al 2.02 15.29 10.61", "Al 0.00 3.62 10.82", "Ni 2.02 5.00 10.97", "Al 0.00 6.57 11.17", "Ni 2.02 8.00 11.29", "Ni 2.02 10.83 11.64", "Al 0.00 9.35 11.81", "Al 0.00 12.19 11.83", "Ni 0.00 15.13 12.24", "Ni 2.02 13.40 12.42", "Ni 0.00 4.88 12.84", "Al 2.02 3.21 12.91", "Al 2.02 6.20 13.03", "Ni 2.02 9.14 13.43", "Al 2.02 15.60 13.46", "Ni 0.00 7.43 13.62", "Al 0.00 13.59 14.01", "Al 2.02 11.54 14.08", "Ni 0.00 3.23 14.59", "Al 0.00 9.64 14.67", "Ni 0.00 15.91 14.84", "Al 2.02 7.63 15.21", "Al 0.00 5.61 15.29", "Ni 2.02 13.80 15.30", "Ni 0.00 11.87 15.72", "Al 2.02 3.69 15.82", "Ni 2.02 9.95 16.03", "Al 2.02 16.08 16.31", "Ni 0.00 7.85 16.49", "Al 0.00 14.15 16.70", "Ni 2.02 5.90 16.91", "Al 2.02 12.15 17.08", "Ni 0.00 3.96 17.22", "Al 0.00 10.15 17.48", "Ni 0.00 16.42 17.65", "Al 2.02 8.20 17.89", "Ni 2.02 14.41 18.11", "Al 0.00 6.19 18.27", "Ni 0.00 12.44 18.49", "Al 2.02 4.19 18.67", "Ni 2.02 10.46 18.86", "Al 2.02 16.69 19.08", "Ni 0.00 8.45 19.29", "Al 0.00 14.72 19.48", "Ni 2.02 6.47 19.67", "Al 2.02 12.72 19.89", "Ni 0.00 4.51 20.05", "Al 0.00 10.71 20.27", "Ni 0.00 16.96 20.51", "Al 2.02 8.77 20.68", "Ni 2.02 14.95 20.93", "Al 0.00 6.76 21.08", "Ni 0.00 13.01 21.25", "Al 2.02 4.76 21.46", "Ni 2.02 11.07 21.66", "Al 2.02 17.30 21.85", "Ni 0.00 8.97 22.13", "Al 0.00 15.22 22.33", "Ni 2.02 7.05 22.44", "Ni 0.00 5.11 22.86", "Al 2.02 13.31 22.87", "Al 0.00 11.28 22.95", "Ni 0.00 17.47 23.32", "Al 2.02 9.28 23.49", "Ni 2.02 15.68 23.57", "Al 0.00 7.37 24.08", "Al 2.02 5.32 24.15", "Ni 2.02 11.48 24.53", "Al 2.02 17.78 24.70", "Ni 0.00 9.77 24.73", "Al 0.00 12.71 25.13", "Al 0.00 15.71 25.24", "Ni 2.02 14.03 25.31", "Ni 0.00 5.52 25.74"]}, "notes_on_the_results": {"doubts": ["Few or none of the search's random starts led straight to this form, so a lower one may well exist."]}, "run_times": ["search for the boundary's low forms, on the learned potential NEP89 (in LAMMPS) and the learned potential PET-MAD, 6 runs: 1,438 to 2,054 s each on 16 vCPUs (AMD EPYC).", "r²SCAN relaxation of the bulk, in our DFT code (2 atoms): 13 s on 16 vCPUs (AMD EPYC).", "r²SCAN relaxation of one form of the boundary, with single points of it and of the perfect crystal, in our DFT code, 3 runs (124 to 126 atoms): 426 to 541 s each on 16 vCPUs (AMD EPYC).", "r²SCAN relaxation of one form of the boundary, with single points of it and of the perfect crystal, in our DFT code (252 atoms): 375 s on 32 vCPUs (AMD EPYC).", "r²SCAN single points of the bicrystal and the perfect crystal, in our DFT code, 3 runs (124 to 252 atoms): 999 to 2,603 s each on 32 vCPUs (AMD EPYC).", "search for the weakest cut, on the learned potential PET-MAD (126 atoms): 138 s on 16 vCPUs (AMD EPYC).", "r²SCAN relaxation and single point of the cleaved cell, in our DFT code, 2 runs (126 atoms): 1,452 to 1,585 s each on 32 vCPUs (AMD EPYC).", "PBEsol relaxation of the bulk, in our DFT code (2 atoms): 12 s on 16 vCPUs (AMD EPYC).", "PBEsol single points of the bicrystal and the perfect crystal, in our DFT code (126 atoms): 870 s on 16 vCPUs (AMD EPYC).", "PBEsol single point of the cleaved cell, in our DFT code (126 atoms): 492 s on 32 vCPUs (Intel Xeon).", "RPBE relaxation of the bulk, in our DFT code (2 atoms): 17 s on 16 vCPUs (AMD EPYC).", "RPBE single points of the bicrystal and the perfect crystal, in our DFT code (126 atoms): 2,184 s on 16 vCPUs (Intel Xeon).", "RPBE single point of the cleaved cell, in our DFT code (126 atoms): 348 s on 32 vCPUs (AMD EPYC)."]}